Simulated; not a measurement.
{"property": "nucleation of a metal on a surface: a small cluster, flat against heaped", "metal": "Pd", "atoms": 5, "substrate": "W(110)", "series": ["Pd clusters on W(110), by the number of atoms", "Clusters of 5 atoms on W(110), by the metal", "Clusters of 5 Pd atoms, by the substrate"], "slab": "The slab was cut from the bulk crystal, and its lowest 48 atoms are held. Its cell has 96 atoms.", "method": "Plane-wave PAW DFT, with a dipole correction, a 3×3 k-mesh and 0.15 eV of Gaussian smearing, from which the energies are extrapolated to none. r²SCAN+rVV10 (cutoff 450 eV) chose the structures. RPBE (420 eV) and PBEsol (420 eV) relaxed those again wherever they give a value, with no wider search. Each of these has its own lattice constant. In the DFT code each final energy had a search for lower electronic states with collinear spins, which doesn't try every magnetic order. There is no spin–orbit, zero-point or thermal term, and no vibrations were calculated. The free atom is in each method's lowest state, which needn't be the real atom's.", "search": "The learned potentials PET-MAD-S v1.6.0 and PET-OMat-S v1.0.0 (with D3) relaxed 200 random, grown and altered starts, and any that split or came within 4.3 Å of its periodic image was dropped. r²SCAN+rVV10 at 450 eV on a 2×2 k-mesh shifted off Γ began to relax 15 of their low structures, and went on with 5, of which 2 had the full settings. A potential also chose some of the relaxations' steps, but every structure here ends on DFT's own forces (at most 0.06 eV/Å, or 0.08 in the other relaxed methods).", "definitions": "A cluster is heaped if an atom sits on top of others, or stands over 1.2 Å above one and clearly further from the slab, so an upright one counts. Any other is called flat, and can be tilted, puckered or even three-dimensional. Either may be a saddle. One under which a bond of the slab has parted counts apart, as reacted. Reactions, alloying and defects weren't searched for. But for their difference, the energies are of the lower of flat and heaped, and a positive binding is a gain.", "known_errors": "This method missed our own marks against measurements. In r²SCAN+rVV10, dimers' binding on metals had a median error of 47% (0.09 eV; always guessing the measured median gives 34%), too strong in 6 of 14, with the right sign in 10 of 11 changes over 0.1 eV. Lone atoms' binding, nearly all on metals, had a median error of 26% (0.53 eV; always guessing the measured median gives 15%), too strong in 21 of 26, with the right sign in 48 of 62 changes over 0.1 eV. Whether the flat cluster of six is the lower gave the observed wetting in 50 of 59 pairs, and wrongly said 'wets' in 9 and 'does not wet' in 0, while guessing that metals alone are wetted gets 50. No nitride, silica or passivated face was among these. A search of twice the effort from another seed, on 25 random pairs of this sort, ended over 0.1 eV lower for 8 of 129 structures and as much higher for 1 (by at most 1.2 eV, or 11% of that one's binding against free atoms). It found 6 forms that the first hadn't, and missed 3. With a denser mesh (and a metal one layer thicker) or a wider sheet, the binding per atom of 12 clusters of four against free atoms moved by at most 0.09 eV (2%). Heaped less flat moved by at most 0.11 eV (10% of its mean size), but for one case whose new search missed the lowest heap, by 2.0 eV.", "doubts": ["Bulk Pd is magnetic in r²SCAN+rVV10 and RPBE, which the real metal isn't."], "energies_eV": {"heaped less flat, for the whole cluster (positive if flat is lower)": {"r²SCAN+rVV10": 1.95, "RPBE": 1.85, "PBEsol": 1.86}, "binding per atom, against lone adatoms": {"r²SCAN+rVV10": 0.12, "RPBE": 0.04, "PBEsol": 0.14}, "binding of the last atom, against a lone adatom": {"r²SCAN+rVV10": 0.19, "RPBE": 0.08, "PBEsol": 0.21}, "energy per atom over the bulk metal": {"r²SCAN+rVV10": -0.72, "RPBE": -0.92, "PBEsol": -0.72}, "binding per atom, against free atoms": {"r²SCAN+rVV10": 5.16, "RPBE": 4.02, "PBEsol": 5.17}, "binding against two clusters, of 3 and 2 atoms": {"r²SCAN+rVV10": 0.26, "RPBE": 0.13, "PBEsol": 0.29}}, "agreement_on_the_sign": {"heaped less flat, for the whole cluster (positive if flat is lower)": "all 3 methods agree", "binding per atom, against lone adatoms": "too close to tell, as a value is within 0.04 eV of zero"}, "structures_in_r²SCAN+rVV10": {"surface_cell_ang": [[10.95, -7.74], [7.3, 10.33]], "flat": {"shape": "a line", "raised_atoms": 0, "distances_between_neighbours_ang": [2.76, 2.76, 2.79, 2.8], "each_atom's_nearest_in_the_slab_ang": ["W 2.55, W 2.57, W 2.89", "W 2.58, W 2.58, W 2.93, W 2.94", "W 2.57, W 2.57, W 2.92, W 2.94", "W 2.58, W 2.58, W 2.91, W 2.96", "W 2.54, W 2.58, W 2.88"], "heights_over_the_clean_slab's_highest_atom_but_H_ang": [1.97, 2.0, 1.99, 2.0, 1.97], "largest_move_of_a_slab_atom_but_H_ang": 0.13, "bader_charge_e": -2.57, "atoms'_Hirshfeld_moments_muB": [0.0, 0.0, 0.0, 0.0, 0.0], "moment_of_the_cell_muB": 0.0, "work_function_eV": 4.4, "binding_within_the_cluster_lifted_off_and_frozen_eV": 4.44, "binding_of_that_frozen_cluster_to_the_slab_eV": 21.36, "distance_to_its_periodic_image_ang": 7.6, "atoms_from_its_middle_ang": ["Pd 5.55 0.01 -0.02", "Pd 2.76 -0.01 0.02", "Pd 0.00 0.00 0.00", "Pd -2.76 0.01 0.02", "Pd -5.55 -0.01 -0.02"], "nearest_slab_atoms_ang": ["W -6.44 -1.37 -1.98", "W 6.46 1.36 -1.98", "W -1.00 -1.36 -1.93", "W 1.02 1.35 -1.93", "W 4.49 -1.35 -1.93", "W -4.47 1.34 -1.93", "W -3.73 -1.37 -1.94", "W 1.75 -1.37 -1.93", "W 3.75 1.35 -1.94", "W -1.73 1.36 -1.93", "W -7.26 1.28 -1.94", "W 7.27 -1.29 -1.94"]}, "heaped": {"shape": "three-dimensional", "raised_atoms": 1, "distances_between_neighbours_ang": [2.6, 2.6, 2.8, 2.8, 2.8, 2.8, 2.8, 2.8], "each_atom's_nearest_in_the_slab_ang": ["W 2.58, W 2.58, W 2.88", "W 2.50, W 2.60", "W 3.75", "W 2.50, W 2.60", "W 2.58, W 2.58, W 2.89"], "heights_over_the_clean_slab's_highest_atom_but_H_ang": [2.03, 1.97, 3.84, 1.97, 2.03], "largest_move_of_a_slab_atom_but_H_ang": 0.14, "bader_charge_e": -1.97, "atoms'_Hirshfeld_moments_muB": [0.0, 0.0, 0.0, 0.0, 0.0], "moment_of_the_cell_muB": 0.0, "work_function_eV": 4.67, "binding_within_the_cluster_lifted_off_and_frozen_eV": 9.31, "binding_of_that_frozen_cluster_to_the_slab_eV": 14.54, "distance_to_its_periodic_image_ang": 9.0, "atoms_from_its_middle_ang": ["Pd -1.75 1.23 -0.34", "Pd 1.04 1.47 -0.40", "Pd 0.00 0.00 1.47", "Pd -1.04 -1.47 -0.40", "Pd 1.75 -1.23 -0.34"], "nearest_slab_atoms_ang": ["W 1.90 2.70 -2.40", "W -1.91 -2.69 -2.40", "W 0.84 -2.64 -2.30", "W -0.85 2.65 -2.30", "W -2.78 -0.08 -2.30", "W 2.77 0.09 -2.30", "W 0.00 0.00 -2.27", "W 3.59 -2.54 -2.30", "W -3.60 2.54 -2.30"]}}, "lone_adatom": {"binding_against_the_free_atom_eV": {"r²SCAN+rVV10": 5.04, "RPBE": 3.97, "PBEsol": 5.03}, "in_r²SCAN+rVV10": {"each_atom's_nearest_in_the_slab_ang": ["W 2.55, W 2.55, W 2.92"], "heights_over_the_clean_slab's_highest_atom_but_H_ang": [1.96], "largest_move_of_a_slab_atom_but_H_ang": 0.07, "bader_charge_e": -0.53, "atoms'_Hirshfeld_moments_muB": [0.0], "moment_of_the_cell_muB": 0.0, "work_function_eV": 4.78}}, "free_atom's_unpaired_electrons": {"r²SCAN+rVV10": 0.0, "RPBE": 0.0, "PBEsol": 0.0}, "bulk_metal_cohesive_energy_eV": {"r²SCAN+rVV10": 4.44, "RPBE": 3.09, "PBEsol": 4.44}, "clean_slab_in_r²SCAN+rVV10": {"work_function_eV": 4.98}, "other_runs": "Those of the lone adatom, the clean slab and the other references are in this pair's record of two atoms, and each smaller cluster's in its own.", "run_times": ["search for a cluster's structures on the learned potential PET-MAD-S v1.6.0 (101 atoms): 624 s on 8 vCPUs (AMD EPYC).", "search for a cluster's structures on the learned potential PET-OMat-S v1.0.0 (101 atoms): 257 s on 8 vCPUs (AMD EPYC).", "r²SCAN+rVV10 points of a first look at a cluster (first steps chosen on PET-MAD-S v1.6.0, corrected to them), in the DFT code, 8 runs (101 atoms): 181 to 512 s each on 8 vCPUs (AMD EPYC, AMD EPYC 9755, Intel Xeon).", "r²SCAN+rVV10 points of a first look at a cluster (first steps chosen on PET-OMat-S v1.0.0, corrected to them), in the DFT code, 7 runs (101 atoms): 202 to 682 s each on 8 vCPUs (AMD EPYC, Intel Xeon).", "r²SCAN+rVV10 points that relax a cluster (first steps chosen on PET-OMat-S v1.0.0, corrected to them), in the DFT code (101 atoms): 492 s on 8 vCPUs (Intel Xeon).", "r²SCAN+rVV10 points that relax a cluster, with the search for lower states (first steps chosen on PET-OMat-S v1.0.0, corrected to them), in the DFT code (101 atoms): 609 s on 32 vCPUs (Intel Xeon).", "r²SCAN+rVV10 points that relax a cluster, with the search for lower states (first steps chosen on PET-MAD-S v1.6.0, corrected to them), in the DFT code (101 atoms): 496 s on 32 vCPUs (AMD EPYC).", "RPBE points that relax a cluster, with the search for lower states (first steps chosen on PET-OMat-S v1.0.0, corrected to them), in the DFT code (101 atoms): 481 s on 32 vCPUs (AMD EPYC 9755).", "PBEsol points that relax a cluster, with the search for lower states (first steps chosen on PET-OMat-S v1.0.0, corrected to them), in the DFT code (101 atoms): 437 s on 32 vCPUs (AMD EPYC 9755).", "r²SCAN+rVV10 single points of a cluster lifted off its slab, with the search for lower states, in the DFT code, 2 runs (5 atoms): 105 to 175 s each on 8 vCPUs (AMD EPYC 9755).", "RPBE points that relax a cluster, with the search for lower states (first steps chosen on PET-MAD-S v1.6.0, corrected to them), in the DFT code (101 atoms): 743 s on 32 vCPUs (AMD EPYC 9755).", "PBEsol points that relax a cluster, with the search for lower states (first steps chosen on PET-MAD-S v1.6.0, corrected to them), in the DFT code (101 atoms): 609 s on 32 vCPUs (Intel Xeon)."]}